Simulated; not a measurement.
{"formula": "La2Au9Zn3", "space_group": "C222", "property": "plasma frequency and Fermi velocity", "method": {"name": "r²SCAN", "program": "The DFT code and BoltzTraP2 26.3.1", "known_error": "In our tests on 28 metals, its plasma frequencies missed the measured ones by 13% in the median and were mostly too high, most of all in the magnets Fe and FeSn, at 1.7 and 2.6 times the measured."}, "notes": ["BoltzTraP2 interpolated the bands from 2349 irreducible k-points. The sums over the Fermi surface are at 300 K, without spin–orbit coupling. The plasma frequency is Drude's, unscreened. All electrons are taken to have one mean free path λ, which isn't calculated. Correlations that make electrons heavier are left out."], "values": {"plasma_frequency_eV": 4.17, "rms_fermi_velocity_1e5_m_per_s": 6.08, "resistivity_times_mean_free_path_1e-16_ohm_m2": 18.6, "lowest_plasma_frequency_eV": 3.95, "highest_plasma_frequency_eV": 4.58, "resistivity_times_mean_free_path_along_best_axis_1e-16_ohm_m2": 15.2, "resistivity_times_mean_free_path_along_worst_axis_1e-16_ohm_m2": 21.1}, "structure": {"cell": {"a": 5.359, "b": 10.039, "c": 10.039}, "sites": [["La", "4k", 0.25, 0.25, 0.2439], ["Au", "2a", 0, 0, 0], ["Au", "4k", 0.25, 0.25, 0.5455], ["Au", "4k", 0.25, 0.25, 0.9394], ["Au", "8l", 0.2476, 0.4476, 0.7405], ["Zn", "2b", 0, 0.5, 0], ["Zn", "2c", 0.5, 0, 0.5], ["Zn", "2d", 0, 0, 0.5]], "relaxed_in": "r²SCAN", "starting_structure": "a guess, made by putting other elements into another crystal's structure, and relaxing or resizing it with learned potentials"}, "ground_state": {"method": "r²SCAN", "program": "dft", "energy_above_hull_meV_per_atom": 0, "magnetic_order": "none"}, "notes_on_the_results": {"notes": ["The plasma frequency is 4.58 eV along a, 3.95 along b and 3.95 along c, with a root mean square of 4.17. On their own k-mesh, these sums have 0.35 states per eV and atom at the Fermi level.", "The resistivity times λ is 15.2 × 10⁻¹⁶ Ω m² along a, 20.5 along b and 21.1 along c, with a harmonic mean of 18.6."]}, "run_times": {"this_property": ["r²SCAN single point with band energies, 11 runs (14 atoms, 180 k-points): from 18 s (bands at 65 k-points) to 2.5 min (bands at 903 k-points) on 16 vCPUs (AMD EPYC), summing to 13 min.", "BoltzTraP2, band interpolation and Boltzmann transport, 5 runs (14 atoms): from 4 s (6 bands, 65 irreducible k-points) to 34 s (7 bands, 2,349 irreducible k-points) on 4 vCPUs (AMD EPYC), summing to 58 s.", "Together these used 3.5 vCPU-hours."]}}